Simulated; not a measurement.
{"property": "migration barrier, by several methods", "host": "C", "host_structure": "diamond-cubic", "defect": "interstitial Na", "charge": 1, "unpaired_electrons": 0, "definition": "The highest point of the lowest path that was found on which the guest can travel without end in at least one direction, counted from the defect's lowest form (a form is a relaxed local minimum), at a fixed charge and spin. As for diffusion in equilibrium, the path needn't pass through that form, though a guest that starts there has to get out of it first. The guest may take a host atom's site while that atom stays beside it (within 3.3 Å for the lowest form, unless the path has a lower one, and about 4.7 Å on the way, or 0.3 Å more in the larger cell). It leaves out the energy to form the defect, and any trapping at others. That path is r²SCAN's, for travel in all three dimensions. Only this charge was tried. It needn't be the stable one at a given Fermi level.", "in_every_method": "The structures are r²SCAN's, in fixed supercells on the host's r²SCAN lattice, and the other methods' values are at those. A method shares the doubts of those that it builds on. There is no zero-point, thermal or spin–orbit term, and the two functionals have no added dispersion term. The values are for supercells with no spin polarisation, and a state with opposite moments on two parts of the defect can be lower. A charged cell has a uniform background, and no correction, which would nearly cancel in a barrier.", "check_against_measurements": "The measured barriers were of guests and vacancies, mostly in silicon, all under 2.1 eV, and none of a halogen. RPA+ and CCSD(T) came no nearer than r²SCAN. The search can miss a lower form or path, which no later method would mend, and a measured barrier can include trapping or be along a harder direction.", "methods": [{"method": "r²SCAN", "program": "dft", "how": "Plane-wave PAW DFT, on the host's r²SCAN lattice, with the supercell fixed and all atoms free. Forms were relaxed from many starts and joined by climbing-image elastic bands, in r²SCAN at 420 eV, in 128 sites with one mean-value k-point. The search then went on from its low forms and hops in 432 sites with the Γ point. In all it took 49 relaxations and 22 bands in r²SCAN. r²SCAN's barrier is from single points on the deciding structures, at 520 eV with one mean-value k-point. Those runs were made earlier, and aren't among the times below.", "known_error": "It missed 20 measured barriers in covalent semiconductors by 0.11 eV on average (at worst 0.75 too low).", "barrier_eV": 2.0}, {"method": "HSE06", "program": "dft", "how": "r²SCAN's value, plus the change from r²SCAN to HSE06 in self-consistent single points, in 128 sites at 520 eV with one mean-value k-point.", "known_error": "It missed 20 measured barriers in covalent semiconductors by 0.14 eV on average (at worst 0.76 too low).", "barrier_eV": 2.1}, {"method": "RPA+ on r²SCAN's orbitals", "program": "dft", "how": "r²SCAN's value, plus the change from r²SCAN to exact exchange with random-phase correlation and a local short-range correction, evaluated once on r²SCAN's orbitals. That is for the whole cell of 128 sites at 500 eV, without the cores' correlation, at the one k-point (½, ½, 0).", "known_error": "It missed 19 measured barriers in covalent semiconductors by 0.11 eV on average (at worst 0.78 too low). Another k-point moved its change by up to 0.24 eV in a test with a small gap, and by 0.03 or less in four others.", "barrier_eV": 2.11, "each_run_with_its_scf": ["18.9 minutes on 32 vCPUs, with 23 GiB", "16.9 minutes on 32 vCPUs, with 23 GiB"]}, {"method": "RPA+ on HSE06's orbitals", "program": "dft", "how": "HSE06's value, plus the change from HSE06 to exact exchange with random-phase correlation and a local short-range correction, evaluated once on HSE06's orbitals. That is for the whole cell of 128 sites at 500 eV, without the cores' correlation, at the one k-point (½, ½, 0).", "known_error": "It missed 20 measured barriers in covalent semiconductors by 0.11 eV on average (at worst 0.77 too low). Other k-points moved its change by up to 0.05 eV in five hops in Si and Ge.", "barrier_eV": 2.12, "each_run_with_its_scf": ["12.9 minutes on 32 vCPUs, with 29 GiB", "17.5 minutes on 32 vCPUs, with 29 GiB"]}, {"method": "CCSD(T) embedded in RPA+", "program": "dft", "how": "The value in RPA+ on HSE06's orbitals, plus the change when coupled cluster with singles, doubles and perturbative triples replaces it for 64 electrons on and around 1 Na and 10 C, in the same cell and at the same k-point. It keeps about 8 to 11 virtual natural orbitals for each occupied one, with an MP2 correction for more. The rest of the crystal stays in RPA+.", "known_error": "It missed 20 measured barriers in covalent semiconductors by 0.11 eV on average (at worst 0.73 too low). A larger region or more virtual orbitals moved it by up to 0.03 eV in five simple closed-shell hops.", "barrier_eV": 2.09, "each_run_with_its_scf_and_rpa": ["51.3 minutes on 32 vCPUs, with 42 GiB", "47.5 minutes on 32 vCPUs, with 41 GiB"]}], "warnings_in_those_runs": {"correlation_precision": "With these settings, the correlated method runs partly below double precision."}, "structures": {"about": "r²SCAN's places in the smaller cell, in Å, of the atoms near the change, at the minimum and then at the saddle, where like atoms are paired by nearness. The saddle needn't lie beside the minimum, so the arrows needn't show a single hop, and an atom's periodic image may be nearer to the guest than the place that is shown. A star marks CCSD(T)'s region.", "unit_cell_ang": [[3.56, 0.0, 0.0], [0.0, 3.56, 0.0], [0.0, 0.0, 3.56]], "supercell_ang": [[0.0, 7.12, 7.12], [7.12, 0.0, 7.12], [7.12, 7.12, 0.0]], "atoms": ["Na* 0.00 0.00 0.00 → -0.44 -0.44 -0.44", "C* 1.00 0.99 0.99 → 0.86 0.86 0.86", "C* 1.00 -0.99 -0.99 → 1.12 -0.96 -0.98", "C* -0.99 1.00 -1.00 → -0.96 1.12 -0.98", "C* -0.99 -1.00 1.00 → -0.97 -0.97 1.12", "C* -1.90 0.00 0.00 → -2.01 0.07 0.09", "C* 0.00 0.00 -1.91 → 0.09 0.08 -2.01", "C* 0.00 -1.91 0.00 → 0.07 -2.01 0.09", "C* 0.00 1.91 0.00 → -0.02 1.82 -0.02", "C* 0.00 0.00 1.91 → -0.02 -0.02 1.82", "C* 1.91 0.00 0.00 → 1.82 -0.02 -0.02", "C -1.78 -1.78 -1.78 → -1.75 -1.75 -1.75", "C -2.70 -0.90 -0.90 → -2.71 -0.87 -0.87", "C -0.89 -0.90 -2.70 → -0.86 -0.87 -2.71", "C -0.89 -2.70 -0.90 → -0.87 -2.71 -0.87", "C -2.70 0.90 0.90 → -2.75 0.94 0.94", "C -0.89 2.70 0.90 → -0.90 2.68 0.89", "C -0.89 0.90 2.70 → -0.90 0.89 2.68", "C 0.90 -0.90 2.70 → 0.90 -0.90 2.68", "C 0.90 -2.70 0.90 → 0.94 -2.75 0.94", "C 0.90 2.70 -0.90 → 0.90 2.69 -0.90", "C 0.90 0.90 -2.70 → 0.94 0.94 -2.76", "C 2.71 0.90 -0.90 → 2.69 0.90 -0.90", "C 2.71 -0.90 0.90 → 2.69 -0.90 0.89", "C -1.83 1.83 -1.83 → -1.82 1.86 -1.83", "C 1.83 -1.83 -1.83 → 1.87 -1.83 -1.83", "C -1.83 -1.83 1.83 → -1.83 -1.83 1.87", "C -1.78 1.78 1.78 → -1.79 1.79 1.79", "C 1.78 -1.78 1.78 → 1.80 -1.79 1.79", "C 1.78 1.78 -1.78 → 1.80 1.80 -1.79", "C 1.83 1.83 1.83 → 1.76 1.76 1.76"]}, "run_times": ["r²SCAN single point, in the DFT code, 2 runs (129 atoms): 5 s each on 16 vCPUs (AMD EPYC).", "HSE06 single point, in the DFT code, 2 runs (129 atoms): 16 to 26 s each on 16 vCPUs (AMD EPYC).", "RPA+ single point on r²SCAN's orbitals, in the DFT code, 2 runs (129 atoms): 1,017 to 1,136 s each on 32 vCPUs (AMD EPYC).", "RPA+ single point on HSE06's orbitals, in the DFT code, 2 runs (129 atoms): 776 to 1,050 s each on 32 vCPUs (AMD EPYC).", "CCSD(T) within RPA+ single point on HSE06's orbitals, in the DFT code, 2 runs (129 atoms): 2,850 to 3,079 s each on 32 vCPUs (AMD EPYC)."]}